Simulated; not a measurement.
{"formula": "Ti2Ni12P7", "space_group": "P-6", "property": "plasma frequency and Fermi velocity", "method": {"name": "r²SCAN", "program": "The DFT code and BoltzTraP2 26.3.1", "known_error": "In our tests on 28 metals, its plasma frequencies missed the measured ones by 13% in the median and were mostly too high, most of all in the magnets Fe and FeSn, at 1.7 and 2.6 times the measured."}, "notes": ["BoltzTraP2 interpolated the bands from 280 irreducible k-points. The sums over the Fermi surface are at 300 K, without spin–orbit coupling. The plasma frequency is Drude's, unscreened. All electrons are taken to have one mean free path λ, which isn't calculated. Correlations that make electrons heavier are left out."], "structure": {"cell": {"a": 8.909, "c": 3.475}, "sites": [["Ti", "1a", 0, 0, 0], ["Ti", "1d", "1/3", "2/3", 0.5], ["Ni", "3j", 0.0992, 0.3952, 0], ["Ni", "3j", 0.3897, 0.2176, 0], ["Ni", "3k", 0.0557, 0.7709, 0.5], ["Ni", "3k", 0.535, 0.1129, 0.5], ["P", "1e", "2/3", "1/3", 0], ["P", "3j", 0.0869, 0.6287, 0], ["P", "3k", 0.2492, 0.0434, 0.5]], "relaxed_in": "r²SCAN", "starting_structure": "a guess, made by putting other elements into another crystal's structure, and relaxing or resizing it with learned potentials"}, "values": {"plasma_frequency_eV": 1.31, "rms_fermi_velocity_1e5_m_per_s": 1.36, "resistivity_times_mean_free_path_1e-16_ohm_m2": 43.6, "lowest_plasma_frequency_eV": 1.12, "highest_plasma_frequency_eV": 1.62, "resistivity_times_mean_free_path_along_best_axis_1e-16_ohm_m2": 28.2, "resistivity_times_mean_free_path_along_worst_axis_1e-16_ohm_m2": 60.1}, "ground_state": {"method": "r²SCAN", "program": "dft", "energy_above_hull_meV_per_atom": 0, "magnetic_order": "none"}, "notes_on_the_results": {"notes": ["The plasma frequency is 1.12 eV in the ab plane and 1.62 along c, with a root mean square of 1.31. On their own k-mesh, these sums have 0.40 states per eV and atom at the Fermi level.", "The resistivity times λ is 60.1 × 10⁻¹⁶ Ω m² in the ab plane and 28.2 along c, with a harmonic mean of 43.6."]}, "run_times": {"this_property": ["r²SCAN single point with band energies, 5 runs (21 atoms, 275 k-points): from 33 s (bands at 42 k-points) to 2.2 min (bands at 320 k-points) on 16 vCPUs, summing to 5.7 min.", "BoltzTraP2, band interpolation and Boltzmann transport, 3 runs (21 atoms): from 3 s (8 bands, 42 irreducible k-points) to 3 s (8 bands, 280 irreducible k-points) on 4 vCPUs (AMD EPYC), summing to 9 s.", "Together these used 91 vCPU-minutes."]}}